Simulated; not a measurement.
{"formula": "ZnAl2B28", "space_group": "P1", "property": "Bader charges", "method": {"name": "r²SCAN, with Bader's analysis of the density", "program": "our DFT code", "known_error": "In our tests on over 100 crystals, our DFT code's and VASP's mean charges of an element differed by 0.01 e in the median, and by about 0.3 e at most, in perchlorates, where our DFT code's match a calculation with all the electrons."}, "notes": ["Sites are numbered by element in the order of the structure's list, and are given only where an element's atoms differ by 0.05 e or more.", "A Bader charge is not an oxidation state: in a salt it's usually smaller, and in an alloy it also counts how the atoms share the space.", "Our own script averages the atoms' charges, and gives any maximum of the density on a bond between two like atoms of a non-metal or metalloid to those atoms."], "structure": {"cell": {"a": 7.149, "b": 7.157, "c": 10.94, "alpha": 102.21, "beta": 101.45, "gamma": 111.52}, "sites": [["Zn", "1a", -0.0017, -0.0049, -0.0004], ["Zn", "1a", 0.221, 0.5614, 0.3164], ["Al", "1a", 0.5534, 0.2108, 0.6353], ["Al", "1a", 0.5727, 0.4926, 0.9044], ["Al", "1a", 0.6101, 0.792, 0.1664], ["Al", "1a", 0.9356, 0.5506, 0.5933], ["B", "1a", 0.1855, 0.2798, 0.4456], ["B", "1a", 0.1862, 0.1252, 0.289], ["B", "1a", 0.1877, 0.7792, 0.9471], ["B", "1a", 0.1876, 0.6219, 0.7904], ["B", "1a", 0.2078, 0.1363, 0.5639], ["B", "1a", 0.2097, 0.383, 0.8153], ["B", "1a", 0.2108, 0.6326, 0.0647], ["B", "1a", 0.2161, 0.8916, 0.3153], ["B", "1a", 0.2249, 0.394, 0.9831], ["B", "1a", 0.2311, 0.9004, 0.4836], ["B", "1a", 0.3475, 0.14, 0.4394], ["B", "1a", 0.3441, 0.6355, 0.9437], ["B", "1a", 0.3553, 0.2991, 0.7248], ["B", "1a", 0.3578, 0.0451, 0.0406], ["B", "1a", 0.356, 0.6994, 0.6933], ["B", "1a", 0.3554, 0.7989, 0.2247], ["B", "1a", 0.3586, 0.2029, 0.1978], ["B", "1a", 0.3588, 0.5456, 0.5398], ["B", "1a", 0.393, 0.3113, 0.0667], ["B", "1a", 0.3991, 0.8162, 0.5673], ["B", "1a", 0.495, 0.0405, 0.1959], ["B", "1a", 0.499, 0.5384, 0.6934], ["B", "1a", 0.549, 0.2133, 0.9846], ["B", "1a", 0.5559, 0.6982, 0.3258], ["B", "1a", 0.552, 0.4642, 0.2344], ["B", "1a", 0.5529, 0.9631, 0.7365], ["B", "1a", 0.5551, 0.1981, 0.8238], ["B", "1a", 0.5577, 0.7201, 0.4864], ["B", "1a", 0.6171, 0.5483, 0.5658], ["B", "1a", 0.6192, 0.0471, 0.0656], ["B", "1a", 0.6185, 0.7934, 0.8147], ["B", "1a", 0.6225, 0.2942, 0.3152], ["B", "1a", 0.6236, 0.3122, 0.4754], ["B", "1a", 0.6195, 0.8115, 0.9761], ["B", "1a", 0.6756, 0.4692, 0.1083], ["B", "1a", 0.6812, 0.9744, 0.6068], ["B", "1a", 0.7767, 0.1959, 0.2339], ["B", "1a", 0.7803, 0.7021, 0.7341], ["B", "1a", 0.8166, 0.2142, 0.5729], ["B", "1a", 0.8137, 0.3061, 0.1024], ["B", "1a", 0.8159, 0.4635, 0.2597], ["B", "1a", 0.8145, 0.967, 0.7623], ["B", "1a", 0.8162, 0.8123, 0.6056], ["B", "1a", 0.82, 0.715, 0.0749], ["B", "1a", 0.8269, 0.3747, 0.8569], ["B", "1a", 0.8264, 0.874, 0.362], ["B", "1a", 0.9442, 0.1133, 0.3181], ["B", "1a", 0.9497, 0.6162, 0.8177], ["B", "1a", 0.9583, 0.1241, 0.4848], ["B", "1a", 0.9628, 0.6223, 0.9848], ["B", "1a", 0.962, 0.3723, 0.7379], ["B", "1a", 0.9657, 0.8775, 0.239], ["B", "1a", 0.9837, 0.3853, 0.0102], ["B", "1a", 0.9854, 0.2295, 0.8558], ["B", "1a", 0.9883, 0.7316, 0.3535], ["B", "1a", 0.9905, 0.8848, 0.5109]], "relaxed_in": "r²SCAN", "starting_structure": "a guess, made by putting other elements into another crystal's structure, and relaxing or resizing it with learned potentials"}, "values": {"mean_charges_e": {"Zn": 1.05, "Al": 2.42, "B": -0.21}, "charges_of_unlike_sites_e": {"Zn1": 1.08, "Zn2": 1.02, "Al1": 2.45, "Al2": 2.45, "Al3": 2.45, "Al4": 2.32, "B1": -0.09, "B2": -0.01, "B3": -0.05, "B4": -0.29, "B5": -0.15, "B6": -0.08, "B7": -0.07, "B8": 0.01, "B9": -0.07, "B10": -0.11, "B11": -0.31, "B12": -0.4, "B13": -0.64, "B14": -0.14, "B15": -0.14, "B16": -0.41, "B17": -0.04, "B18": -0.1, "B19": -0.07, "B20": -0.12, "B21": -0.3, "B22": -0.37, "B23": -0.08, "B24": -0.39, "B25": -0.09, "B26": -0.12, "B27": -0.65, "B28": 0.0, "B29": -0.36, "B30": -0.14, "B31": -0.05, "B32": 0.08, "B33": -0.62, "B34": -0.77, "B35": -0.47, "B36": -0.25, "B37": -0.05, "B38": -0.21, "B39": -0.57, "B40": -0.02, "B41": -0.07, "B42": -0.05, "B43": -0.28, "B44": -0.84, "B45": -0.39, "B46": -0.29, "B47": -0.05, "B48": -0.21, "B49": 0.1, "B50": -0.1, "B51": -0.31, "B52": -0.19, "B53": -0.03, "B54": -0.07, "B55": -0.15, "B56": -0.13}, "mean_basin_volumes_Å3": {"Zn": 11.2, "Al": 4.1, "B": 8.0}}, "ground_state": {"method": "r²SCAN", "program": "our DFT code", "energy_above_hull_meV_per_atom": 0, "magnetic_order": "none"}, "notes_on_the_results": {"notes": ["The remaining notes are on the crystal's structure and ground state.", "At its size, the gap in r²SCAN is typically 20 to 40% too narrow, by our tests, and can be under half the real one."]}, "run_times": {"this_property": ["Our DFT code, r²SCAN single point with Bader charges (62 atoms, 100 k-points): 70 s on 16 vCPUs (AMD EPYC)."]}}